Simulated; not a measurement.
{"property": "segregation of a dopant, solute or vacancy to a planar fault", "host": "Pt", "host_structure": "fcc", "fault": "top of the slip by 1/6[1 1 -2] on (1 1 1)", "guest": "a vacancy of Pt", "series": ["Guests on sites of Pt at the top of the slip by 1/6[1 1 -2] on (1 1 1) in fcc Pt"], "definition": "A segregation energy is that of the cell with the guest at a site, less that with it at the reference, 10.3 Å from the fault's middle. A negative one means that the fault binds the guest. The crystal has slipped by 0.88 of the vector, where its energy is highest, so a negative one lowers the barrier to slip.", "method": "r²SCAN, with plane waves and PAW, in a fixed periodic cell of 120 sites, in which the faults lie 23 Å apart and the guest 9.7 Å from its images. The learned potential PET-MAD, which knows no charge, relaxed 15 starts, with the guest or its neighbours pushed off each site. r²SCAN relaxed every atom, from each ideal site, keeping each start's symmetry, with each atomic plane's centre held sideways. The plane waves faded out smoothly about a cutoff of 570 eV, with Gaussian smearing of 0.2 eV, and energies are taken to zero width. It was relaxed on 4×4×1 k-points, and its energy is on 7×7×2. The DFT code's search for lower electronic states ran on each final structure, on the coarser mesh, and included magnetic ones. PBEsol and RPBE repeated the main sites as single points on r²SCAN's structures, at 330 and 330 eV. The structures were scaled by 0.994 for PBEsol and 1.013 for RPBE, which brings the pure host to that functional's own volume. There is no spin–orbit coupling, and no vibration or temperature. Neighbours are listed out to 3.40 Å, or to 1.22 times the nearest one's distance if that is more.", "known_errors": "These segregation energies haven't been checked against measurements. Wider or longer cells, or denser k-meshes, moved the energies of ten substitutional solutes in nonmagnetic elemental metals by 0.005 eV (5%) on average, and at most by 0.02. Larger cells weren't tried in compounds. A search with three times the starts and no symmetry changed one of 13 cases drawn at random, none of them an interstitial, by over 0.01 eV. That was Ni in TiN, by 0.06, which can leave its site in several directions. A metal's expansion is an estimate, corrected by the finer mesh's stress and a guessed stiffness, and can differ by 0.05 Å from its relaxed structure's.", "segregation_energy_on_the_site_nearest_the_fault's_middle_eV": {"r2SCAN": 0.133, "PBEsol": 0.103, "RPBE": 0.094}, "agreement": "The methods agree on the sign. They span 0.039, or 35% of their mean size.", "lowest_site_near_the_fault": {"height_ang": -5.74, "segregation_energy_eV": {"r2SCAN": -0.049, "PBEsol": -0.038, "RPBE": -0.037}}, "sites": [{"height_ang": -1.17, "segregation_energy_eV": {"r2SCAN": 0.133, "PBEsol": 0.103, "RPBE": 0.094}, "r2SCAN": {"without_the_guest": {"neighbours_ang": "8 Pt at 2.787, 3 Pt at 2.806, 1 Pt at 2.950", "bader_charge_e": -0.01}, "neighbours_ang": "2 Pt at 2.707, 5 Pt at 2.712, 4 Pt at 2.721, 1 Pt at 2.887", "segregation_on_the_coarser_mesh_eV": 0.124}}, {"height_ang": -3.47, "segregation_energy_eV": {"r2SCAN": -0.019, "PBEsol": -0.023, "RPBE": -0.022}, "r2SCAN": {"without_the_guest": {"neighbours_ang": "3 Pt at 2.782, 6 Pt at 2.787, 3 Pt at 2.806", "bader_charge_e": 0.01}, "neighbours_ang": "3 Pt at 2.687, 6 Pt at 2.720, 2 Pt at 2.727, 1 Pt at 2.743", "segregation_on_the_coarser_mesh_eV": -0.033}}, {"height_ang": -5.74, "segregation_energy_eV": {"r2SCAN": -0.049, "PBEsol": -0.038, "RPBE": -0.037}, "r2SCAN": {"without_the_guest": {"neighbours_ang": "6 Pt at 2.784, 6 Pt at 2.787", "bader_charge_e": 0.0}, "neighbours_ang": "3 Pt at 2.688, 3 Pt at 2.699, 6 Pt at 2.717", "segregation_on_the_coarser_mesh_eV": -0.064}}, {"height_ang": -8.01, "segregation_energy_eV": {"r2SCAN": -0.017}, "r2SCAN": {"without_the_guest": {"neighbours_ang": "12 Pt at 2.786", "bader_charge_e": 0.0}, "neighbours_ang": "3 Pt at 2.695, 3 Pt at 2.701, 6 Pt at 2.717", "segregation_on_the_coarser_mesh_eV": -0.03}}, {"height_ang": -10.29, "role": "the reference", "stands_at_eV": 0.0, "r2SCAN": {"without_the_guest": {"neighbours_ang": "12 Pt at 2.787", "bader_charge_e": 0.0}, "neighbours_ang": "6 Pt at 2.700, 6 Pt at 2.718"}}], "relaxation_volume_at_the_reference_from_the_cell's_pressure_r2SCAN_ang3": -6.8, "clean_fault_r2SCAN": {"energy_mJ_per_m2": 338, "expansion_along_the_normal_ang": 0.09, "volume_for_each_site_ang3": 15.37}, "perfect_crystal_r2SCAN": {"space_group": "Fm-3m (225)", "unstrained_cell_to_which_the_indices_refer": {"a_ang": 3.942, "b_ang": 3.942, "c_ang": 3.942, "alpha": 90.0, "beta": 90.0, "gamma": 90.0}, "bulk_modulus_at_fixed_shape_and_sites_GPa": 271}, "structures_r2SCAN": {"about": "The atoms are those nearest the guest, in Å from it, with z along the fault's normal.", "cell_ang": [[8.361, -4.827, 0.0], [0.0, 9.655, 0.0], [-0.167, 1.513, 22.847]], "at_a_height_of_-1.17_ang": ["Pt 0.002 1.567 -2.206", "Pt 1.359 -0.783 -2.207", "Pt 1.222 -0.878 2.255", "Pt -1.356 -0.785 -2.213", "Pt -0.150 1.497 2.258", "Pt 1.349 -2.354 0.000", "Pt -1.365 2.344 0.004", "Pt 1.363 2.353 0.015", "Pt -1.353 -2.361 -0.003", "Pt 2.722 0.004 0.012", "Pt -2.722 0.007 -0.001", "Pt -1.536 -0.888 2.277", "Pt 2.635 1.521 2.324", "Pt 2.803 1.620 -2.271", "Pt -2.802 1.618 -2.276", "Pt -0.001 -3.238 -2.278", "Pt -0.176 -3.318 2.315", "Pt -2.962 1.505 2.315", "Pt -0.162 -0.096 4.576", "Pt 4.002 -0.900 2.325", "Pt 1.222 3.916 2.327", "Pt 1.391 0.803 -4.503", "Pt -1.390 0.804 -4.508", "Pt 0.001 -1.607 -4.511", "Pt 2.592 -3.310 2.316", "Pt -1.572 3.900 2.319", "Pt 4.156 -0.786 -2.285", "Pt -1.397 3.993 -2.285", "Pt 2.761 -3.206 -2.287", "Pt -4.157 -0.788 -2.288"], "at_the_reference": ["Pt 1.355 0.782 2.199", "Pt 0.000 -1.565 2.199", "Pt -1.355 0.781 2.200", "Pt -1.355 -0.783 -2.202", "Pt 0.000 1.564 -2.202", "Pt 1.356 -0.783 -2.202", "Pt 2.717 0.000 -0.001", "Pt -2.717 0.000 0.000", "Pt 1.359 -2.354 -0.001", "Pt -1.359 2.354 0.001", "Pt 1.359 2.355 0.000", "Pt -1.359 -2.355 -0.001", "Pt 2.799 1.618 -2.258", "Pt 2.801 -1.617 2.256", "Pt -2.799 1.617 -2.257", "Pt -2.801 -1.617 2.256", "Pt 0.000 -3.234 -2.258", "Pt 0.000 3.234 2.256", "Pt 0.000 1.606 4.498", "Pt -1.391 -0.803 4.498", "Pt 1.390 -0.803 4.498", "Pt 1.391 0.803 -4.503", "Pt 0.000 -1.606 -4.503", "Pt -1.391 0.803 -4.503", "Pt 4.155 0.787 2.255", "Pt 1.397 -3.991 2.255", "Pt -4.155 0.787 2.256", "Pt 2.760 3.206 2.256", "Pt 4.155 -0.787 -2.258", "Pt -1.396 3.993 -2.256"]}, "run_times": ["r²SCAN relaxation of the perfect crystal, in the DFT code (1 atoms): 16 s on 8 vCPUs (AMD EPYC).", "r²SCAN single points of the perfect crystal, in the DFT code (10 atoms): 279 s on 8 vCPUs (AMD EPYC).", "r²SCAN relaxations and single points along a slip, in the DFT code, 2 runs (10 atoms): 552 to 7,448 s each on 16 vCPUs (Intel Xeon, Intel Xeon 6975P-C).", "a search of a guest's sites and forms on the learned potential PET-MAD (120 atoms): 57 s on 16 vCPUs (AMD EPYC).", "r²SCAN runs of the wide cell without a guest, in the DFT code, 2 runs (120 atoms): 264 to 2,115 s each on 16 vCPUs (AMD EPYC, Intel Xeon 6975P-C).", "r²SCAN relaxation and single point of a guest at one site, in the DFT code, 3 runs (119 atoms): 96 to 101 s each on one H100.", "r²SCAN relaxation and single point of a guest at one site, in the DFT code, 2 runs (119 atoms): 2,199 to 2,388 s each on 32 vCPUs (Intel Xeon).", "PBEsol search for the perfect crystal's volume, in the DFT code (1 atoms): 5 s on 8 vCPUs (AMD EPYC).", "PBEsol single points on r²SCAN's structures, in the DFT code, 4 runs (119 atoms): 1,001 to 2,081 s each on 16 vCPUs (AMD EPYC 9755, Intel Xeon).", "RPBE search for the perfect crystal's volume, in the DFT code (1 atoms): 5 s on 8 vCPUs (AMD EPYC).", "RPBE single points on r²SCAN's structures, in the DFT code, 4 runs (119 atoms): 1,135 to 1,249 s each on 16 vCPUs (AMD EPYC 9755, Intel Xeon)."]}